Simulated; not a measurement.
{"material": "Fm-3m TbAs(100) on P4/nmm SmSF(001)", "family": "metals on semiconductors and insulators", "design": {"substrate": "SmSF", "film": "TbAs", "fit": 1}, "method": "One abrupt interface between two stoichiometric slabs in vacuum, at 0 K, with the film strained to the substrate. Indices are on the axes of each space group's standard setting. Each crystal was relaxed beforehand in r²SCAN+rVV10 in VASP. The learned potential PET-MAD ranked its faces and endings, and with D3 chose the arrangement, and but for magnetic metals and some other magnets set the film's thinning and inner displacements and each slab's far face, which DFT holds as they are. r²SCAN+rVV10 in our DFT code (PAW, 480 eV, dipole correction) relaxed up to 6 Å on each side of the interface, and the same atoms of each slab alone, for up to three pairs of endings. The values are those of the pair with the highest work of separation less the cost of its two cuts, which is the potential's less what the bare slabs gain in DFT. Band edges are those of the unstrained bulk crystals in HSE06, plus any spin–orbit shift from r²SCAN in VASP, lined up by the atoms' potentials in each slab's middle, and followed to the interface along any field there.", "check_against_measurements": {"summary": "The barriers were compared with published measurements on 249 pairs, whatever face was measured and with a pair's two barriers related by its measured gap, and were 0.45 eV off for electrons and 0.53 for holes (root mean square), with the largest misses on wide gaps. Their differences between two substrates under one metal beat predicting none, though for electrons only narrowly without the gaps of over 5 eV, but those between two metals on one substrate didn't: they were 0.44 eV off against 0.38, though 70% of those measured at 0.2 eV or more had the right sign. The works were compared with those of 62 pairs, mostly from liquid drops on ceramics or glass and then raised by 28% (the median by which the solid metals' calculated surface energies exceed their liquids' measured surface tensions), and were 0.76 J/m² too high on average, most of all on nitrides, SiC and diamond, and their differences were worse than predicting none (1.04 against 0.54 J/m²). The dipole is unchecked. Where two metals' barriers were calculated to differ by 0.65 eV or more, the measured difference was typically a third of that, so a ranking of metals is the calculation's, and may not hold in real contacts. The 25 electron barriers that were calculated at 0.6 eV or less, with 1.5 eV or more for holes, were 0.5 eV too low on average. About a fifth of the library was added after this comparison: most of its magnets, ordered alloys and semimetals, every crystal of over 24 atoms, and those with Pr, Nd or a noble gas. Eleven electron barriers with those metals, seven of them Cr's, were then 0.77 eV off, or 0.43 without Cr on BN, which was 2.2 eV too low. Three more were stopped unfinished.", "properties": {"electron barrier": {"bar": "missed, with an error in a change of substrate of 0.63 eV, against a bar of 0.40 and 1.31 for predicting no change", "least_change_taken_as_resolved": "0.65 eV"}, "hole barrier": {"bar": "missed, with an error in a change of substrate of 0.80 eV, against a bar of 0.40 and 1.71 for predicting no change", "least_change_taken_as_resolved": "0.8 eV"}}, "failed": {"a barrier's change between two metals on one substrate": "an error of 0.44 eV, against a bar of 0.40 and 0.38 for predicting no change", "work of separation": "an error in a change of 1.04 J/m², against a bar of 0.45 and 0.54 for predicting no change"}}, "known_limit": "Against measurements of liquid metals on crystals with a gap, this method's works of separation did worse than predicting no change. They are those of ideal, clean faces, and can be many times the measured ones, above all on diamond, SiC and nitrides. Where our DFT code holds a lanthanide's 4f shell in the core, it uses pslibrary's PAW files with an added f projector. That projector was set by agreement with VASP, so a repeat in VASP isn't wholly independent.", "warnings": ["The 4f electrons of Sm and Tb are held in the core, as for a trivalent atom, by pslibrary's PAW files with an added f projector that was set by agreement with VASP.", "Nothing tests how far the two crystals would react in time, or whether this interface could be grown. Other faces, endings or oxygen contents can give very different values."], "caution": "Some of these results are doubtful; see the notes after them.", "substrate": {"formula": "SmSF", "space_group": "P4/nmm", "lattice_lengths_A": [3.866, 3.866, 6.854], "face": "(001)", "cells_in_the_ending": 1, "outer_planes_before_relaxing": "S, Sm at 0.9 Å, F₂ at 2.4 Å", "on_the_relaxed_bare_face": "each element's outermost atom lies at a depth of 0.0 Å for S, 0.9 Å for Sm and 2.5 Å for F", "hse06_gap_eV": 2.04, "r2scan_rvv10_gap_without_spin_orbit_coupling_eV": 1.6, "spin_orbit_coupling_included": true, "bare_ionisation_energy_eV": 7.13, "bare_electron_affinity_eV": 5.09}, "film": {"formula": "TbAs", "space_group": "Fm-3m", "lattice_lengths_A": [5.824, 5.824, 5.824], "face": "(100)", "cells_in_the_ending": 1, "outer_planes_before_relaxing": "TbAs, TbAs at 2.9 Å", "on_the_relaxed_bare_face": "each element's outermost atom lies at a depth of 0.0 Å for As and 0.1 Å for Tb", "note": "The lattice lengths are the unstrained crystal's, and the bare levels the strained film's.", "bare_work_function_eV": 3.98}, "fit": "8 cells of TbAs(100) on 9 of SmSF(001), with [010] along [100], in 134.5 Å² and 226 atoms; the film is strained by −0.4% and −0.4% in the plane and +0.3% along its normal", "values": {"electron_barrier_eV": -0.16, "hole_barrier_eV": 2.19, "work_of_separation_J_per_m2": 0.45, "shortest_distance_across_A": 3.09, "interface_dipole_eV": -0.95}, "standard_errors": {"electron_barrier_eV": 0.2, "hole_barrier_eV": 0.2, "interface_dipole_eV": 0.2}, "definitions": {"electron_barrier_eV": "The substrate's conduction edge less the Fermi level.", "hole_barrier_eV": "The Fermi level less the substrate's valence edge.", "work_of_separation_J_per_m2": "The energy to part the interface into two relaxed slabs, with the film still strained.", "shortest_distance_across_A": "The shortest distance between an atom of the substrate and one of the film.", "interface_dipole_eV": "How far joining raises the film's levels against the substrate's, from where a common vacuum level puts them.", "standard_errors": "Rough allowances for tied endings, a field in a slab, charge in r²SCAN's bands or a semimetal's gap on the k-mesh. They aren't statistical, and leave out the method's own error."}, "search": ["the learned potential PET-MAD, with D3's dispersion, relaxed 32 placings, and has a work of separation of 0.54 J/m² for this one", "SmSF ends, before relaxing and in one cell of its face, in S, Sm at 0.9 Å, F₂ at 2.4 Å", "TbAs ends, before relaxing and in one cell of its face, in TbAs, TbAs at 2.9 Å", "the potential has no spin, and was given Y in place of Sm and Y in place of Tb"], "other_endings": [], "bonding": "shortest distance across 3.09 Å (Tb–S, the film's atom first); contacts within 1.17 times their covalent radii and 0.7 Å of both atoms' shortest: Tb–S 3.0 per nm² at 3.09–3.12 Å, Tb–Sm 3.0 per nm² at 4.23–4.24 Å", "structure": {"cell_A": [[11.599, 0.0, 0.0], [0.0, 11.599, 0.0], [0.0, 0.0, 44.8]], "symbols": "S Sm F F Sm S S Sm F F Sm S S Sm F F Sm S S Sm F F Sm S S Sm F F Sm S S Sm F F Sm S S Sm F F Sm S S Sm F F Sm S S Sm F F Sm S S Sm F F Sm S S Sm F F Sm S S Sm F F Sm S S Sm F F Sm S S Sm F F Sm S S Sm F F Sm S S Sm F F Sm S S Sm F F Sm S S Sm F F Sm S S Sm F F Sm S S Sm F F Sm S S Sm F F Sm S S Sm F F Sm S S Sm F F Sm S S Sm F F Sm S S Sm F F Sm S S Sm F F Sm S S Sm F F Sm S Tb As Tb As Tb As Tb As Tb As Tb As Tb As Tb As Tb As Tb As Tb As Tb As Tb As Tb As Tb As Tb As Tb As Tb As Tb As Tb As Tb As Tb As Tb As Tb As Tb As Tb As Tb As Tb As Tb As Tb As Tb As Tb As", "substrate_atoms": 162, "positions_from_the_learned_potential_A": [[1.94, 0.0, 7.3], [0.01, 1.93, 8.23], [0.01, 11.6, 9.73], [1.94, 1.93, 9.73], [1.93, 0.0, 11.25], [0.0, 1.93, 12.06], [1.93, 0.0, 14.08], [0.0, 1.93, 14.94], [0.0, 0.0, 16.5], [1.93, 1.93, 16.5], [1.93, 0.0, 18.05], [0.0, 1.93, 18.91], [1.93, 0.0, 20.93], [11.59, 1.94, 21.7], [11.59, 11.58, 23.3], [1.95, 1.94, 23.3], [1.95, 11.58, 24.74], [11.56, 1.98, 25.67], [1.94, 3.87, 7.3], [0.01, 5.8, 8.23], [0.01, 3.87, 9.73], [1.94, 5.8, 9.73], [1.93, 3.87, 11.25], [0.0, 5.8, 12.06], [1.93, 3.87, 14.08], [0.0, 5.8, 14.94], [0.0, 3.87, 16.5], [1.93, 5.8, 16.5], [1.93, 3.87, 18.05], [0.0, 5.8, 18.91], [1.93, 3.87, 20.93], [11.59, 5.79, 21.7], [0.01, 3.86, 23.24], [1.95, 5.79, 23.3], [1.88, 3.87, 24.67], [11.57, 5.75, 25.67], [1.94, 7.73, 7.3], [0.01, 9.66, 8.23], [0.01, 7.73, 9.73], [1.94, 9.67, 9.73], [1.93, 7.73, 11.25], [0.0, 9.67, 12.06], [1.93, 7.73, 14.08], [0.0, 9.67, 14.94], [0.0, 7.73, 16.5], [1.93, 9.67, 16.5], [1.93, 7.73, 18.05], [0.0, 9.67, 18.91], [1.93, 7.73, 20.93], [0.01, 9.67, 21.69], [11.59, 7.75, 23.3], [1.9, 9.67, 23.23], [1.95, 7.75, 24.75], [0.12, 9.67, 25.79], [5.81, 0.0, 7.3], [3.87, 1.93, 8.23], [3.87, 11.6, 9.73], [5.8, 1.93, 9.73], [5.8, 0.0, 11.25], [3.87, 1.93, 12.06], [5.8, 0.0, 14.08], [3.87, 1.93, 14.94], [3.87, 0.0, 16.5], [5.8, 1.93, 16.5], [5.8, 0.0, 18.05], [3.87, 1.93, 18.91], [5.8, 0.0, 20.93], [3.86, 1.92, 21.69], [3.87, 0.03, 23.23], [5.79, 1.94, 23.3], [5.78, 11.58, 24.75], [3.86, 1.8, 25.79], [5.81, 3.87, 7.3], [3.87, 5.8, 8.23], [3.87, 3.87, 9.73], [5.8, 5.8, 9.73], [5.8, 3.87, 11.25], [3.87, 5.8, 12.06], [5.8, 3.87, 14.08], [3.87, 5.8, 14.94], [3.87, 3.87, 16.5], [5.8, 5.8, 16.5], [5.8, 3.87, 18.05], [3.87, 5.8, 18.91], [5.8, 3.87, 20.93], [3.87, 5.81, 21.69], [3.87, 3.87, 23.37], [5.79, 5.79, 23.3], [5.86, 3.86, 24.66], [3.86, 5.94, 25.79], [5.81, 7.73, 7.3], [3.87, 9.66, 8.23], [3.87, 7.73, 9.73], [5.8, 9.67, 9.73], [5.8, 7.73, 11.25], [3.87, 9.67, 12.06], [5.8, 7.73, 14.08], [3.87, 9.67, 14.94], [3.87, 7.73, 16.5], [5.8, 9.67, 16.5], [5.8, 7.73, 18.05], [3.87, 9.67, 18.91], [5.8, 7.73, 20.93], [3.87, 9.66, 21.72], [3.87, 7.7, 23.23], [5.83, 9.67, 23.23], [5.78, 7.75, 24.76], [3.86, 9.67, 25.52], [9.67, 0.0, 7.3], [7.74, 1.93, 8.23], [7.74, 11.6, 9.73], [9.67, 1.93, 9.73], [9.66, 0.0, 11.25], [7.73, 1.93, 12.06], [9.67, 0.0, 14.08], [7.73, 1.93, 14.94], [7.73, 0.0, 16.5], [9.67, 1.93, 16.5], [9.67, 0.0, 18.05], [7.73, 1.93, 18.91], [9.67, 0.0, 20.93], [7.74, 1.94, 21.7], [7.74, 11.59, 23.3], [9.67, 1.92, 23.24], [9.67, 0.06, 24.67], [7.77, 1.97, 25.67], [9.67, 3.87, 7.3], [7.74, 5.8, 8.23], [7.74, 3.87, 9.73], [9.67, 5.8, 9.73], [9.66, 3.87, 11.25], [7.73, 5.8, 12.06], [9.67, 3.87, 14.08], [7.73, 5.8, 14.94], [7.73, 3.87, 16.5], [9.67, 5.8, 16.5], [9.67, 3.87, 18.05], [7.73, 5.8, 18.91], [9.67, 3.87, 20.93], [7.74, 5.79, 21.7], [7.72, 3.87, 23.25], [9.67, 5.81, 23.25], [9.67, 3.87, 24.91], [7.78, 5.77, 25.67], [9.67, 7.73, 7.3], [7.74, 9.66, 8.23], [7.74, 7.73, 9.73], [9.67, 9.67, 9.73], [9.66, 7.73, 11.25], [7.73, 9.67, 12.06], [9.67, 7.73, 14.08], [7.73, 9.67, 14.94], [7.73, 7.73, 16.5], [9.67, 9.67, 16.5], [9.67, 7.73, 18.05], [7.73, 9.67, 18.91], [9.67, 7.73, 20.93], [7.72, 9.67, 21.69], [7.74, 7.75, 23.3], [9.66, 9.67, 23.37], [9.66, 7.68, 24.67], [7.59, 9.67, 25.79], [9.62, 3.88, 37.36], [9.62, 6.78, 37.5], [9.62, 6.78, 34.57], [9.62, 3.88, 34.54], [9.62, 3.88, 31.61], [0.91, 3.89, 31.65], [9.62, 6.77, 28.8], [9.62, 3.88, 28.67], [3.82, 3.88, 37.36], [3.82, 6.78, 37.5], [3.82, 6.78, 34.57], [3.82, 3.88, 34.54], [3.82, 3.88, 31.63], [6.73, 3.88, 31.65], [3.82, 6.77, 28.69], [3.82, 3.88, 28.78], [6.72, 0.98, 37.36], [6.72, 3.88, 37.5], [6.72, 3.88, 34.57], [6.72, 0.98, 34.54], [6.7, 0.96, 31.63], [9.62, 0.99, 31.65], [6.73, 3.88, 28.81], [6.69, 0.96, 28.78], [9.62, 9.68, 37.36], [9.62, 0.98, 37.5], [9.62, 0.98, 34.57], [9.62, 9.68, 34.54], [9.62, 9.68, 31.62], [0.91, 9.68, 31.66], [9.62, 1.0, 28.8], [9.62, 9.68, 28.78], [0.92, 0.98, 37.36], [0.92, 3.88, 37.5], [0.92, 3.88, 34.57], [0.92, 0.98, 34.54], [0.94, 0.96, 31.63], [3.82, 0.99, 31.66], [0.9, 3.89, 28.8], [0.95, 0.96, 28.79], [3.82, 9.68, 37.36], [3.82, 0.98, 37.5], [3.82, 0.98, 34.57], [3.82, 9.68, 34.54], [3.82, 9.68, 31.65], [6.73, 9.68, 31.66], [3.82, 1.0, 28.69], [3.82, 9.68, 28.85], [6.72, 6.78, 37.36], [6.72, 9.68, 37.5], [6.72, 9.68, 34.57], [6.72, 6.78, 34.54], [6.7, 6.8, 31.63], [9.62, 6.77, 31.65], [6.74, 9.68, 28.69], [6.69, 6.81, 28.78], [0.92, 6.78, 37.36], [0.92, 9.68, 37.5], [0.92, 9.68, 34.57], [0.92, 6.78, 34.54], [0.94, 6.8, 31.63], [3.82, 6.77, 31.66], [0.91, 9.68, 28.69], [0.95, 6.81, 28.78]], "relaxed_positions_A": [[1.94, 0.0, 7.3], [0.01, 1.93, 8.23], [0.01, 11.6, 9.73], [1.94, 1.93, 9.73], [1.93, 0.0, 11.25], [0.0, 1.93, 12.06], [1.93, 0.0, 14.08], [0.0, 1.93, 14.94], [0.0, 0.0, 16.5], [1.93, 1.93, 16.5], [1.93, 0.0, 18.05], [0.0, 1.93, 18.91], [1.93, 0.0, 20.93], [11.59, 1.94, 21.78], [11.59, 11.58, 23.36], [1.95, 1.94, 23.36], [1.94, 11.6, 24.88], [11.57, 1.97, 25.78], [1.94, 3.87, 7.3], [0.01, 5.8, 8.23], [0.01, 3.87, 9.73], [1.94, 5.8, 9.73], [1.93, 3.87, 11.25], [0.0, 5.8, 12.06], [1.93, 3.87, 14.08], [0.0, 5.8, 14.94], [0.0, 3.87, 16.5], [1.93, 5.8, 16.5], [1.93, 3.87, 18.05], [0.0, 5.8, 18.91], [1.93, 3.87, 20.93], [11.6, 5.8, 21.78], [0.01, 3.87, 23.32], [1.95, 5.79, 23.36], [1.92, 3.87, 24.87], [11.57, 5.76, 25.79], [1.94, 7.73, 7.3], [0.01, 9.66, 8.23], [0.01, 7.73, 9.73], [1.94, 9.67, 9.73], [1.93, 7.73, 11.25], [0.0, 9.67, 12.06], [1.93, 7.73, 14.08], [0.0, 9.67, 14.94], [0.0, 7.73, 16.5], [1.93, 9.67, 16.5], [1.93, 7.73, 18.05], [0.0, 9.67, 18.91], [1.93, 7.73, 20.93], [0.0, 9.67, 21.76], [11.59, 7.75, 23.36], [1.89, 9.67, 23.31], [1.94, 7.74, 24.88], [0.09, 9.67, 25.9], [5.81, 0.0, 7.3], [3.87, 1.93, 8.23], [3.87, 11.6, 9.73], [5.8, 1.93, 9.73], [5.8, 0.0, 11.25], [3.87, 1.93, 12.06], [5.8, 0.0, 14.08], [3.87, 1.93, 14.94], [3.87, 0.0, 16.5], [5.8, 1.93, 16.5], [5.8, 0.0, 18.05], [3.87, 1.93, 18.91], [5.8, 0.0, 20.93], [3.87, 1.93, 21.76], [3.87, 0.04, 23.31], [5.79, 1.94, 23.36], [5.8, 11.6, 24.88], [3.86, 1.84, 25.9], [5.81, 3.87, 7.3], [3.87, 5.8, 8.23], [3.87, 3.87, 9.73], [5.8, 5.8, 9.73], [5.8, 3.87, 11.25], [3.87, 5.8, 12.06], [5.8, 3.87, 14.08], [3.87, 5.8, 14.94], [3.87, 3.87, 16.5], [5.8, 5.8, 16.5], [5.8, 3.87, 18.05], [3.87, 5.8, 18.91], [5.8, 3.87, 20.93], [3.87, 5.8, 21.76], [3.87, 3.87, 23.41], [5.79, 5.79, 23.36], [5.81, 3.87, 24.87], [3.86, 5.9, 25.9], [5.81, 7.73, 7.3], [3.87, 9.66, 8.23], [3.87, 7.73, 9.73], [5.8, 9.67, 9.73], [5.8, 7.73, 11.25], [3.87, 9.67, 12.06], [5.8, 7.73, 14.08], [3.87, 9.67, 14.94], [3.87, 7.73, 16.5], [5.8, 9.67, 16.5], [5.8, 7.73, 18.05], [3.87, 9.67, 18.91], [5.8, 7.73, 20.93], [3.87, 9.67, 21.81], [3.87, 7.69, 23.3], [5.84, 9.67, 23.3], [5.8, 7.74, 24.88], [3.87, 9.67, 25.6], [9.67, 0.0, 7.3], [7.74, 1.93, 8.23], [7.74, 11.6, 9.73], [9.67, 1.93, 9.73], [9.66, 0.0, 11.25], [7.73, 1.93, 12.06], [9.67, 0.0, 14.08], [7.73, 1.93, 14.94], [7.73, 0.0, 16.5], [9.67, 1.93, 16.5], [9.67, 0.0, 18.05], [7.73, 1.93, 18.91], [9.67, 0.0, 20.93], [7.74, 1.94, 21.78], [7.74, 11.58, 23.36], [9.66, 1.92, 23.32], [9.66, 0.01, 24.87], [7.77, 1.96, 25.79], [9.67, 3.87, 7.3], [7.74, 5.8, 8.23], [7.74, 3.87, 9.73], [9.67, 5.8, 9.73], [9.66, 3.87, 11.25], [7.73, 5.8, 12.06], [9.67, 3.87, 14.08], [7.73, 5.8, 14.94], [7.73, 3.87, 16.5], [9.67, 5.8, 16.5], [9.67, 3.87, 18.05], [7.73, 5.8, 18.91], [9.67, 3.87, 20.93], [7.74, 5.8, 21.78], [7.72, 3.87, 23.33], [9.66, 5.81, 23.32], [9.67, 3.87, 24.92], [7.76, 5.77, 25.8], [9.67, 7.73, 7.3], [7.74, 9.66, 8.23], [7.74, 7.73, 9.73], [9.67, 9.67, 9.73], [9.66, 7.73, 11.25], [7.73, 9.67, 12.06], [9.67, 7.73, 14.08], [7.73, 9.67, 14.94], [7.73, 7.73, 16.5], [9.67, 9.67, 16.5], [9.67, 7.73, 18.05], [7.73, 9.67, 18.91], [9.67, 7.73, 20.93], [7.73, 9.67, 21.76], [7.74, 7.75, 23.36], [9.66, 9.67, 23.41], [9.67, 7.72, 24.86], [7.63, 9.67, 25.9], [9.62, 3.88, 37.51], [9.62, 6.78, 37.66], [9.62, 6.78, 34.72], [9.62, 3.88, 34.69], [9.62, 3.88, 31.78], [0.92, 3.88, 31.8], [9.62, 6.76, 28.99], [9.62, 3.88, 28.81], [3.82, 3.88, 37.51], [3.82, 6.78, 37.66], [3.82, 6.78, 34.72], [3.82, 3.88, 34.69], [3.82, 3.88, 31.78], [6.73, 3.88, 31.81], [3.82, 6.77, 28.89], [3.82, 3.88, 28.86], [6.72, 0.98, 37.51], [6.72, 3.88, 37.66], [6.72, 3.88, 34.72], [6.72, 0.98, 34.69], [6.7, 0.96, 31.78], [9.62, 0.98, 31.8], [6.74, 3.88, 29.0], [6.7, 0.96, 28.89], [9.62, 9.68, 37.51], [9.62, 0.98, 37.66], [9.62, 0.98, 34.72], [9.62, 9.68, 34.69], [9.62, 9.68, 31.78], [0.92, 9.68, 31.82], [9.62, 1.0, 28.99], [9.63, 9.68, 28.86], [0.92, 0.98, 37.51], [0.92, 3.88, 37.66], [0.92, 3.88, 34.72], [0.92, 0.98, 34.69], [0.94, 0.96, 31.78], [3.82, 0.99, 31.82], [0.91, 3.88, 28.99], [0.95, 0.96, 28.89], [3.82, 9.68, 37.51], [3.82, 0.98, 37.66], [3.82, 0.98, 34.72], [3.82, 9.68, 34.69], [3.82, 9.68, 31.79], [6.73, 9.68, 31.81], [3.82, 0.99, 28.89], [3.82, 9.68, 28.92], [6.72, 6.78, 37.51], [6.72, 9.68, 37.66], [6.72, 9.68, 34.72], [6.72, 6.78, 34.69], [6.7, 6.8, 31.78], [9.62, 6.78, 31.81], [6.74, 9.68, 28.89], [6.7, 6.81, 28.89], [0.92, 6.78, 37.51], [0.92, 9.68, 37.66], [0.92, 9.68, 34.72], [0.92, 6.78, 34.69], [0.95, 6.8, 31.78], [3.82, 6.78, 31.81], [0.91, 9.68, 28.89], [0.95, 6.81, 28.89]], "largest_force_eV_per_A": 0.048}, "notes_on_the_results": {"warnings": ["The Fermi level has reached r²SCAN's own conduction band, whose carriers hold it back, so the barriers are less sure. The edges are read just behind the relaxed atoms.", "A negative barrier's size isn't reliable, since the edges were corrected after the charge had settled, and the k-mesh misses the band's extremum. It means that there is little or no barrier, and that the other is about the gap.", "TbAs has few states at its Fermi level, which its faces, strain or doping can therefore move, and it's calculated without spin–orbit coupling."]}, "run_times": ["structure search with the learned potential PET-MAD and D3 (226 atoms): 259 s on 16 vCPUs (AMD EPYC).", "r²SCAN+rVV10 potentials and edges of a bulk crystal in our DFT code (6 atoms): 4 s on 16 vCPUs (AMD EPYC).", "HSE06 band edges of a bulk crystal in our DFT code (6 atoms): 72 s on 16 vCPUs (Intel Xeon).", "r²SCAN+rVV10 relaxation of a slab in our DFT code, 3 runs (64 to 226 atoms): 59 to 1,493 s each on 16 vCPUs (Intel Xeon).", "r²SCAN+rVV10 single point of a slab in our DFT code, 2 runs (162 to 226 atoms): 313 to 977 s each on 60 vCPUs (Intel Xeon).", "r²SCAN+rVV10 single point of a slab in our DFT code (64 atoms): 104 s on 16 vCPUs (Intel Xeon)."]}